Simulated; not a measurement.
{"series": "Selective deposition: WF₆ [tungsten hexafluoride] on a layer of SiMe₂(NMe₂)₂ [bis(dimethylamino)dimethylsilane] on each surface", "what_changes": "the surface", "about": "These values are gathered from the members' own records, and the series may have further members that aren't given here. A pair of members is compared in the methods that have both. The methods disagree on it if two put it in opposite orders, each by more than any stated margin, and it's otherwise too close to tell if one is within that margin. Signs are counted likewise. A percentage is null where the mean size is within the margin. Agreement between methods doesn't show that they're right.", "quantities": [{"quantity": "the whole precursor's adsorption energy on the full layer, in eV", "methods_and_checks": ["Plane-wave PAW DFT on slabs in the DFT code. Learned potentials proposed the structures, r²SCAN+rVV10 converged them, and any other method is a single point on those. Energies have no zero-point terms. Each member has the fastest of its searched reactions, by transition-state theory at 250 °C and 10 Pa, so the sort can change along the series. A product can fall back until its by-product leaves, or until a further step uses it up, which is assumed to take a second. An H atom that splits off an arriving molecule on a metal is assumed not to return. The layer is one packing in a small periodic cell, on an ideal slab, and a missing molecule repeats in every cell. A real layer has a range of gaps, and boundaries and dirt, and can spread aside to make room. A co-reactant can also change it, as by hydrolysing a silane's remaining ligands. So these numbers don't say whether a real film grows. No barrier in a layer has been checked against a measurement. Forty cases on layers were searched again, from another seed and with twice the effort. In r²SCAN+rVV10, 76 bound states moved by 0.06 eV on average (5% of the binding), and three were lower by 0.2 to 0.9 eV. 126 reactions' tops moved by 0.15 eV (13% of their mean distance from the gas's level): 12 were lower by 0.2 to 1.3 eV, and 14 higher by 0.2 to 1.0. So the fastest rate at 250 °C moved over a hundredfold on 17 of 75 faces. Both searches share their potentials and their rules for sites, and can miss the same path. These are calculated steps on ideal slabs, and no forecast of whether or where a film grows, even where the methods agree. A rule that we built on such steps called 22 of 50 published cases of selective deposition rightly (44%), where always saying “no selectivity” gets 25."], "members": [{"member": "amorphous Al₂O₃ with 7.2 OH per nm²", "r²SCAN+rVV10": -0.39, "rev-vdW-DF2": -0.3, "optB88-vdW": -0.49, "HSE06-D3(BJ)": -0.4}, {"member": "amorphous SiO₂ with 4.1 OH per nm²", "r²SCAN+rVV10": -0.44, "rev-vdW-DF2": -0.36, "optB88-vdW": -0.57, "HSE06-D3(BJ)": -0.46}, {"member": "bare TiN(100)", "r²SCAN+rVV10": -3.47, "rev-vdW-DF2": -2.68, "optB88-vdW": -3.03}, {"member": "bare W(110)", "r²SCAN+rVV10": -1.24, "rev-vdW-DF2": -0.54, "optB88-vdW": -0.61}], "agreement": {"margin": 0.1, "all methods": {"on_each_member's_sign": {"agree": 4, "disagree": 0}, "on_each_pair's_order": {"agree": 4, "disagree": 0, "too_close_to_tell": 2}}, "rev-vdW-DF2 against r²SCAN+rVV10": {"on_each_member's_sign": {"agree": 4, "disagree": 0}, "on_each_pair's_order": {"agree": 5, "disagree": 0, "too_close_to_tell": 1}, "mean_difference": 0.415, "mean_absolute_difference_as_percent_of_the_mean_size": 30.0, "mean_absolute_difference_in_changes_between_members_as_percent_of_their_mean_size": 27.3}, "optB88-vdW against r²SCAN+rVV10": {"on_each_member's_sign": {"agree": 4, "disagree": 0}, "on_each_pair's_order": {"agree": 4, "disagree": 0, "too_close_to_tell": 2}, "mean_difference": 0.21, "mean_absolute_difference_as_percent_of_the_mean_size": 23.5, "mean_absolute_difference_in_changes_between_members_as_percent_of_their_mean_size": 28.1}, "HSE06-D3(BJ) against r²SCAN+rVV10": {"on_each_member's_sign": {"agree": 2, "disagree": 0}, "on_each_pair's_order": {"agree": 0, "disagree": 0, "too_close_to_tell": 1}, "mean_difference": -0.015, "mean_absolute_difference_as_percent_of_the_mean_size": 3.6, "mean_absolute_difference_in_changes_between_members_as_percent_of_their_mean_size": null}}}, {"quantity": "the energy of the fastest reaction's top on the full layer, from the reactants, in eV", "methods_and_checks": ["Plane-wave PAW DFT on slabs in the DFT code. Learned potentials proposed the structures, r²SCAN+rVV10 converged them, and any other method is a single point on those. Energies have no zero-point terms. Each member has the fastest of its searched reactions, by transition-state theory at 250 °C and 10 Pa, so the sort can change along the series. A product can fall back until its by-product leaves, or until a further step uses it up, which is assumed to take a second. An H atom that splits off an arriving molecule on a metal is assumed not to return. The layer is one packing in a small periodic cell, on an ideal slab, and a missing molecule repeats in every cell. A real layer has a range of gaps, and boundaries and dirt, and can spread aside to make room. A co-reactant can also change it, as by hydrolysing a silane's remaining ligands. So these numbers don't say whether a real film grows. No barrier in a layer has been checked against a measurement. Forty cases on layers were searched again, from another seed and with twice the effort. In r²SCAN+rVV10, 76 bound states moved by 0.06 eV on average (5% of the binding), and three were lower by 0.2 to 0.9 eV. 126 reactions' tops moved by 0.15 eV (13% of their mean distance from the gas's level): 12 were lower by 0.2 to 1.3 eV, and 14 higher by 0.2 to 1.0. So the fastest rate at 250 °C moved over a hundredfold on 17 of 75 faces. Both searches share their potentials and their rules for sites, and can miss the same path. These are calculated steps on ideal slabs, and no forecast of whether or where a film grows, even where the methods agree. A rule that we built on such steps called 22 of 50 published cases of selective deposition rightly (44%), where always saying “no selectivity” gets 25."], "members": [{"member": "amorphous Al₂O₃ with 7.2 OH per nm²", "note": "WF₆ → WF₅* + F*. Its top is a constrained structure, and no saddle. Its product has a WOF₅ with no bond to the face or the layer. Whether that would stay wasn't calculated. Somewhere on its path other bonds changed too, or an inhibitor was pushed up.", "r²SCAN+rVV10": -0.23, "rev-vdW-DF2": -0.04, "optB88-vdW": -0.26, "HSE06-D3(BJ)": -0.2}, {"member": "amorphous SiO₂ with 4.1 OH per nm²", "note": "O–H* + WF₆ → O–WF₅* + HF.", "r²SCAN+rVV10": 0.6, "rev-vdW-DF2": 1.02, "optB88-vdW": 0.79, "HSE06-D3(BJ)": 0.91}, {"member": "bare TiN(100)", "note": "WF₆ → WF₅* + F*.", "r²SCAN+rVV10": -2.8, "rev-vdW-DF2": -1.99, "optB88-vdW": -2.38}, {"member": "bare W(110)", "note": "[C₂H₆N]* + WF₆ → F* + [C₂H₆N]WF₅, where the inhibitor's group is in square brackets. Somewhere on its path other bonds changed too, or an inhibitor was pushed up.", "r²SCAN+rVV10": -0.95, "rev-vdW-DF2": -0.28, "optB88-vdW": -0.31}], "agreement": {"margin": 0.1, "all methods": {"on_each_member's_sign": {"agree": 3, "disagree": 0, "too_close_to_tell": 1}, "on_each_pair's_order": {"agree": 5, "disagree": 0, "too_close_to_tell": 1}}, "rev-vdW-DF2 against r²SCAN+rVV10": {"on_each_member's_sign": {"agree": 3, "disagree": 0, "too_close_to_tell": 1}, "on_each_pair's_order": {"agree": 6, "disagree": 0}, "mean_difference": 0.522, "mean_absolute_difference_as_percent_of_the_mean_size": 45.6, "mean_absolute_difference_in_changes_between_members_as_percent_of_their_mean_size": 19.3}, "optB88-vdW against r²SCAN+rVV10": {"on_each_member's_sign": {"agree": 4, "disagree": 0}, "on_each_pair's_order": {"agree": 5, "disagree": 0, "too_close_to_tell": 1}, "mean_difference": 0.305, "mean_absolute_difference_as_percent_of_the_mean_size": 27.9, "mean_absolute_difference_in_changes_between_members_as_percent_of_their_mean_size": 20.5}, "HSE06-D3(BJ) against r²SCAN+rVV10": {"on_each_member's_sign": {"agree": 2, "disagree": 0}, "on_each_pair's_order": {"agree": 1, "disagree": 0}, "mean_difference": 0.17, "mean_absolute_difference_as_percent_of_the_mean_size": 41.0, "mean_absolute_difference_in_changes_between_members_as_percent_of_their_mean_size": 33.7}}}, {"quantity": "the whole precursor's adsorption energy on the layer with one molecule missing, in eV", "methods_and_checks": ["Plane-wave PAW DFT on slabs in the DFT code. Learned potentials proposed the structures, r²SCAN+rVV10 converged them, and any other method is a single point on those. Energies have no zero-point terms. Each member has the fastest of its searched reactions, by transition-state theory at 250 °C and 10 Pa, so the sort can change along the series. A product can fall back until its by-product leaves, or until a further step uses it up, which is assumed to take a second. An H atom that splits off an arriving molecule on a metal is assumed not to return. The layer is one packing in a small periodic cell, on an ideal slab, and a missing molecule repeats in every cell. A real layer has a range of gaps, and boundaries and dirt, and can spread aside to make room. A co-reactant can also change it, as by hydrolysing a silane's remaining ligands. So these numbers don't say whether a real film grows. No barrier in a layer has been checked against a measurement. Forty cases on layers were searched again, from another seed and with twice the effort. In r²SCAN+rVV10, 76 bound states moved by 0.06 eV on average (5% of the binding), and three were lower by 0.2 to 0.9 eV. 126 reactions' tops moved by 0.15 eV (13% of their mean distance from the gas's level): 12 were lower by 0.2 to 1.3 eV, and 14 higher by 0.2 to 1.0. So the fastest rate at 250 °C moved over a hundredfold on 17 of 75 faces. Both searches share their potentials and their rules for sites, and can miss the same path. These are calculated steps on ideal slabs, and no forecast of whether or where a film grows, even where the methods agree. A rule that we built on such steps called 22 of 50 published cases of selective deposition rightly (44%), where always saying “no selectivity” gets 25."], "members": [{"member": "amorphous Al₂O₃ with 7.2 OH per nm²", "r²SCAN+rVV10": -1.09, "rev-vdW-DF2": -0.77, "optB88-vdW": -0.92, "HSE06-D3(BJ)": -1.05}, {"member": "amorphous SiO₂ with 4.1 OH per nm²", "r²SCAN+rVV10": -0.45, "rev-vdW-DF2": -0.32, "optB88-vdW": -0.58, "HSE06-D3(BJ)": -0.53}, {"member": "bare TiN(100)", "r²SCAN+rVV10": -3.99, "rev-vdW-DF2": -3.24, "optB88-vdW": -3.53}, {"member": "bare W(110)", "r²SCAN+rVV10": -2.96, "rev-vdW-DF2": -2.35, "optB88-vdW": -2.48}], "agreement": {"margin": 0.1, "all methods": {"on_each_member's_sign": {"agree": 4, "disagree": 0}, "on_each_pair's_order": {"agree": 6, "disagree": 0}}, "rev-vdW-DF2 against r²SCAN+rVV10": {"on_each_member's_sign": {"agree": 4, "disagree": 0}, "on_each_pair's_order": {"agree": 6, "disagree": 0}, "mean_difference": 0.453, "mean_absolute_difference_as_percent_of_the_mean_size": 21.3, "mean_absolute_difference_in_changes_between_members_as_percent_of_their_mean_size": 17.2}, "optB88-vdW against r²SCAN+rVV10": {"on_each_member's_sign": {"agree": 4, "disagree": 0}, "on_each_pair's_order": {"agree": 6, "disagree": 0}, "mean_difference": 0.245, "mean_absolute_difference_as_percent_of_the_mean_size": 14.6, "mean_absolute_difference_in_changes_between_members_as_percent_of_their_mean_size": 17.0}, "HSE06-D3(BJ) against r²SCAN+rVV10": {"on_each_member's_sign": {"agree": 2, "disagree": 0}, "on_each_pair's_order": {"agree": 1, "disagree": 0}, "mean_difference": -0.02, "mean_absolute_difference_as_percent_of_the_mean_size": 7.8, "mean_absolute_difference_in_changes_between_members_as_percent_of_their_mean_size": 18.8}}}, {"quantity": "the energy of the fastest reaction's top on the layer with one molecule missing, from the reactants, in eV", "methods_and_checks": ["Plane-wave PAW DFT on slabs in the DFT code. Learned potentials proposed the structures, r²SCAN+rVV10 converged them, and any other method is a single point on those. Energies have no zero-point terms. Each member has the fastest of its searched reactions, by transition-state theory at 250 °C and 10 Pa, so the sort can change along the series. A product can fall back until its by-product leaves, or until a further step uses it up, which is assumed to take a second. An H atom that splits off an arriving molecule on a metal is assumed not to return. The layer is one packing in a small periodic cell, on an ideal slab, and a missing molecule repeats in every cell. A real layer has a range of gaps, and boundaries and dirt, and can spread aside to make room. A co-reactant can also change it, as by hydrolysing a silane's remaining ligands. So these numbers don't say whether a real film grows. No barrier in a layer has been checked against a measurement. Forty cases on layers were searched again, from another seed and with twice the effort. In r²SCAN+rVV10, 76 bound states moved by 0.06 eV on average (5% of the binding), and three were lower by 0.2 to 0.9 eV. 126 reactions' tops moved by 0.15 eV (13% of their mean distance from the gas's level): 12 were lower by 0.2 to 1.3 eV, and 14 higher by 0.2 to 1.0. So the fastest rate at 250 °C moved over a hundredfold on 17 of 75 faces. Both searches share their potentials and their rules for sites, and can miss the same path. These are calculated steps on ideal slabs, and no forecast of whether or where a film grows, even where the methods agree. A rule that we built on such steps called 22 of 50 published cases of selective deposition rightly (44%), where always saying “no selectivity” gets 25."], "members": [{"member": "amorphous Al₂O₃ with 7.2 OH per nm²", "note": "O–H* + WF₆ → O–WF₅* + HF. Somewhere on its path other bonds changed too, or an inhibitor was pushed up.", "r²SCAN+rVV10": -0.34, "rev-vdW-DF2": -0.12, "optB88-vdW": -0.24, "HSE06-D3(BJ)": -0.3}, {"member": "amorphous SiO₂ with 4.1 OH per nm²", "note": "O–H* + WF₆ → O–WF₅* + HF.", "r²SCAN+rVV10": 0.41, "rev-vdW-DF2": 0.79, "optB88-vdW": 0.58, "HSE06-D3(BJ)": 0.6}, {"member": "bare TiN(100)", "note": "WF₆ → WF₅* + F*.", "r²SCAN+rVV10": -3.41, "rev-vdW-DF2": -2.64, "optB88-vdW": -2.98}, {"member": "bare W(110)", "note": "WF₆ → its products* (W–F parted). It's taken to have no barrier, which DFT didn't test."}], "agreement": {"margin": 0.1, "all methods": {"on_each_member's_sign": {"agree": 3, "disagree": 0}, "on_each_pair's_order": {"agree": 3, "disagree": 0}}, "rev-vdW-DF2 against r²SCAN+rVV10": {"on_each_member's_sign": {"agree": 3, "disagree": 0}, "on_each_pair's_order": {"agree": 3, "disagree": 0}, "mean_difference": 0.457, "mean_absolute_difference_as_percent_of_the_mean_size": 32.9, "mean_absolute_difference_in_changes_between_members_as_percent_of_their_mean_size": 14.4}, "optB88-vdW against r²SCAN+rVV10": {"on_each_member's_sign": {"agree": 3, "disagree": 0}, "on_each_pair's_order": {"agree": 3, "disagree": 0}, "mean_difference": 0.233, "mean_absolute_difference_as_percent_of_the_mean_size": 16.8, "mean_absolute_difference_in_changes_between_members_as_percent_of_their_mean_size": 8.6}, "HSE06-D3(BJ) against r²SCAN+rVV10": {"on_each_member's_sign": {"agree": 2, "disagree": 0}, "on_each_pair's_order": {"agree": 1, "disagree": 0}, "mean_difference": 0.115, "mean_absolute_difference_as_percent_of_the_mean_size": 30.7, "mean_absolute_difference_in_changes_between_members_as_percent_of_their_mean_size": 20.0}}}]}